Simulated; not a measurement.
{"formula": "Mg2ZnBi2", "space_group": "Ibam", "property": "plasma frequency and Fermi velocity", "method": {"name": "r²SCAN+rVV10", "program": "The DFT code and BoltzTraP2 26.3.1", "known_error": "In our tests on 28 metals, its plasma frequencies missed the measured ones by 13% in the median and were mostly too high, most of all in the magnets Fe and FeSn, at 1.7 and 2.6 times the measured."}, "notes": ["BoltzTraP2 interpolated the bands from 152 irreducible k-points. The sums over the Fermi surface are at 300 K, without spin–orbit coupling. The plasma frequency is Drude's, unscreened. All electrons are taken to have one mean free path λ, which isn't calculated. Correlations that make electrons heavier are left out."], "caution": "The crystal's structure or ground state is in some doubt; see the notes after the results.", "values": {"plasma_frequency_eV": 2.3, "rms_fermi_velocity_1e5_m_per_s": 5.72, "resistivity_times_mean_free_path_1e-16_ohm_m2": 57.0, "lowest_plasma_frequency_eV": 1.92, "highest_plasma_frequency_eV": 2.68, "resistivity_times_mean_free_path_along_best_axis_1e-16_ohm_m2": 42.8, "resistivity_times_mean_free_path_along_worst_axis_1e-16_ohm_m2": 77.3}, "structure": {"cell": {"a": 6.957, "b": 12.365, "c": 5.817}, "sites": [["Mg", "8j", 0.1588, 0.3977, 0], ["Zn", "4a", 0, 0, 0.25], ["Bi", "8j", 0.2356, 0.1467, 0]], "relaxed_in": "r²SCAN+rVV10", "starting_structure": "a guess, made by putting other elements into another crystal's structure, and relaxing or resizing it with learned potentials"}, "ground_state": {"method": "r²SCAN+rVV10", "program": "dft", "energy_above_hull_meV_per_atom": 57, "magnetic_order": "none"}, "notes_on_the_results": {"notes": ["The plasma frequency is 2.68 eV along b, 2.23 along c and 1.92 along a, with a root mean square of 2.30. On their own k-mesh, these sums have 0.15 states per eV and atom at the Fermi level.", "The resistivity times λ is 42.8 × 10⁻¹⁶ Ω m² along b, 61.2 along c and 77.3 along a, with a harmonic mean of 57.0.", "The remaining notes are on the crystal's structure and ground state.", "Another structure of this formula, one built by analogy with a form of Mg₂ZnAs₂, in space group P3m1, lies 8 meV per atom below the crystal.", "Spin–orbit coupling takes the ground state's density of states at the Fermi level from 0.16 to 0.23 per eV per atom."]}, "run_times": {"this_property": ["r²SCAN+rVV10 single point with band energies, 3 runs (10 atoms, 200 k-points): from 10 s (bands at 58 k-points) to 22 s (bands at 320 k-points) on 16 vCPUs (AMD EPYC), summing to 44 s.", "BoltzTraP2, band interpolation and Boltzmann transport, 2 runs (10 atoms, 5 bands): 6 s (58 irreducible k-points) and 7 s (152 irreducible k-points) on 4 vCPUs (AMD EPYC).", "Together these used 13 vCPU-minutes."]}}